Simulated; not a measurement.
{"formula": "YMg3Pt2", "space_group": "Pmc2_1", "property": "orbital make-up of the electronic states", "method": {"name": "r²SCAN, with Löwdin's projections of the states", "program": "our DFT code", "known_error": "In our tests on 61 crystals, our DFT code and VASP agreed within 0.05 eV on a centre and 1 point on a share nine times in ten, but another choice of orbitals often changes a share by 10 to 60% of itself, and typically moves a centre by 0.1 eV, or by 0.3 for an early metal's d and 0.7 for a metal's p."}, "notes": ["Our DFT code projects the states on free atoms' orbitals, made orthogonal by Löwdin's method, and our own script averages over energy, so counts and shares are approximate.", "A shell's centre is the mean energy of the middle 80% of its filled states, over all its element's atoms, and its marks are the means around their 10% and 90% points. Its count includes its share of the bonds, so a formally empty shell has one too.", "Energies are from the Fermi level, and states are counted down to −12 eV, or −17 for Y 4d. A shell may have gaps between its marks, so its centre is a mean and needn't be a level. Weight in a distant band can pull a mark far out, and the centre too.", "Densities of states are of both spins, and are converged to about 5%, except beside narrow peaks and in dips. Those at the Fermi level are averaged over about 0.1 eV, so beside a steep edge they take in its tail.", "The d shell of Y is wide enough to take in part of the neighbours' states, so its weight in the filled states and at the Fermi level can be too high.", "These states are calculated without spin–orbit coupling, which would split Pt 5d."], "caution": "Some of these results are doubtful; see the notes after them.", "values": {"filled_shells": {"Y 4d": {"electrons_per_atom": 2.2, "centre_eV": -2.68, "lower_mark_eV": -4.7, "upper_mark_eV": -0.3}, "Pt 5d": {"electrons_per_atom": 9.4, "centre_eV": -3.44, "lower_mark_eV": -4.2, "upper_mark_eV": -2.7}}, "states_at_the_fermi_level_per_eV_per_atom": 0.45, "mean_states_per_eV_per_atom_in_ranges_from_the_fermi_level": {"−1.5 to 0 eV": 0.32, "−0.3 to 0 eV": 0.42, "0 to 0.3 eV": 0.45, "0 to 1.5 eV": 0.49}, "shares_at_the_fermi_level_percent": {"Y 4d": 31, "Pt 5d": 11, "the rest": 58}, "states_at_the_fermi_level_per_eV_per_atom_of_its_element": {"Y 4d": 0.85, "Pt 5d": 0.14}}, "structure": {"cell": {"a": 4.094, "b": 8.313, "c": 6.998}, "sites": [["Y", "2a", 0, 0.0879, 0], ["Mg", "2a", 0, 0.3196, 0.3933], ["Mg", "2b", 0.5, 0.2018, 0.6689], ["Mg", "2b", 0.5, 0.4242, 0.0682], ["Pt", "2a", 0, 0.3805, 0.7748], ["Pt", "2b", 0.5, 0.1157, 0.2934]], "relaxed_in": "r²SCAN", "starting_structure": "a guess, made by putting other elements into another crystal's structure, and relaxing or resizing it with learned potentials"}, "ground_state": {"method": "r²SCAN", "program": "our DFT code", "energy_above_hull_meV_per_atom": 1, "magnetic_order": "none"}, "notes_on_the_results": {"notes": ["Within 1.5 eV of the Fermi level the density of states, per eV and atom and averaged over about 0.1 eV, is highest (0.67) at +1.15 eV. Within 1.5 eV of the Fermi level it is lowest (0.24) at −1.35 eV.", "The rest of the states lies in shells that aren't named, such as most elements' outer s, or in no orbital, as between the atoms. At the Fermi level it is so large that the named shells are a poor description. Most metals' empty p shells aren't projected on, so their neighbours' counts and shares take in part of that weight."]}, "run_times": {"this_property": ["Our DFT code, r²SCAN single point with density of states (12 atoms, 225 k-points, 1,280-point k-mesh for the density of states): 65 s on 16 vCPUs (AMD EPYC)."]}}